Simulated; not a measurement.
{"material": "Fd-3m Si(111) on Fm-3m K₂PdCl₆(111)", "family": "junctions of semiconductors and insulators", "design": {"substrate": "K2PdCl6", "film": "Si", "fit": 1}, "method": "One abrupt interface between two stoichiometric slabs in vacuum, at 0 K, with the film strained to the substrate. Indices are on the axes of each space group's standard setting. Each crystal was relaxed beforehand in r²SCAN+rVV10 in VASP. The learned potential PET-MAD ranked its faces and endings, and with D3 chose the arrangement, and but for magnetic metals and some other magnets set the film's thinning and inner displacements and each slab's far face, which DFT holds as they are. r²SCAN+rVV10 in our DFT code (PAW, 480 eV, dipole correction) relaxed up to 6 Å on each side of the interface, and the same atoms of each slab alone, for up to three pairs of endings. The values are those of the pair with the highest work of separation less the cost of its two cuts, which is the potential's less what the bare slabs gain in DFT. A bare slab of diamond, Si, Ge or SiC is then run again, as a single point, from parallel and opposed spins on its atoms that lack a fourth neighbour. If that lowers it by over 0.02 J/m², the joined cell is run from the same start. A cell that spin lowers by over 0.005 J/m², and leaves with a force of over 0.3 eV/Å, is relaxed again with it, and each cell's lowest state counts. That is done for the first pair of endings, and for any other that trails it by less than the first's bare slabs gain plus 0.15 J/m², and their ranking then counts each joined cell's gain too. Band edges are those of the unstrained bulk crystals in HSE06, plus any spin–orbit shift, lined up by the atoms' potentials in each slab's middle, and followed to the interface along any field there. The spin–orbit shifts of K₂PdCl₆ are from r²SCAN in VASP.", "check_against_measurements": {"summary": "The valence offsets were compared with published measurements on 103 pairs, whatever face was measured, and the conduction offsets on 40, many of them derived from measured gaps. They were 0.91 and 0.93 eV off (root mean square). Half of the valence offsets were within 0.38 eV, but 19 missed by over 1 eV, and the worst by 3.9 eV. Sorted afterwards, those with a face that is said to be made neutral by a partly filled plane, or with a warning of a field, did no better than predicting no change, and those with a gap of over 6 eV were about 1.2 eV off. The work and the dipole are unchecked. About a fifth of the library was added after this comparison: most of its magnets, ordered alloys and semimetals, every crystal of over 24 atoms, and those with Pr, Nd or a noble gas.", "properties": {"valence offset": {"bar": "missed, with a mean error in a change of 0.92 eV, against a bar of 0.35 and 1.76 for predicting no change", "least_change_taken_as_resolved": "0.95 eV"}, "conduction offset": {"bar": "missed, with a mean error in a change of 0.70 eV, against a bar of 0.35 and 1.42 for predicting no change", "least_change_taken_as_resolved": "0.95 eV"}}}, "known_limit": "Our DFT code often warns that a k-mesh, which is shifted off Γ, lacks the crystal's symmetry. For 107 bulk crystals with that warning, the HSE06 gaps were within 0.1 eV of VASP's. Its effect on the slabs is untested.", "warnings": ["Nothing tests how far the two crystals would react in time, or whether this interface could be grown. Other faces, endings or oxygen contents can give very different values."], "caution": "Some of these results are doubtful; see the notes after them.", "substrate": {"formula": "K2PdCl6", "space_group": "Fm-3m", "lattice_lengths_A": [9.62, 9.62, 9.62], "face": "(111)", "cells_in_the_ending": 1, "outer_planes_before_relaxing": "KCl₃, Pd at 1.4 Å, KCl₃ at 2.7 Å", "on_the_relaxed_bare_face": "each element's outermost atom lies at a depth of 0.0 Å for Cl, 0.2 Å for K and 1.3 Å for Pd", "hse06_gap_eV": 2.14, "r2scan_rvv10_gap_without_spin_orbit_coupling_eV": 1.23, "spin_orbit_coupling_included": true, "bare_ionisation_energy_eV": 7.7, "bare_electron_affinity_eV": 5.56}, "film": {"formula": "Si", "space_group": "Fd-3m", "lattice_lengths_A": [5.431, 5.431, 5.431], "face": "(111)", "cells_in_the_ending": 1, "outer_planes_before_relaxing": "Si, Si at 0.8 Å", "note": "The lattice lengths are the unstrained crystal's, and the bare levels the strained film's.", "hse06_gap_eV": 1.12, "r2scan_rvv10_gap_without_spin_orbit_coupling_eV": 0.72, "spin_orbit_coupling_included": false, "bare_ionisation_energy_eV": 5.28, "bare_electron_affinity_eV": 4.16}, "fit": "3 cells of Si(111) on 1 of K₂PdCl₆(111), with [11-2] along [10-1], in 40.1 Å² and 87 atoms; the film is strained by +2.3% and +2.3% in the plane and −0.9% along its normal", "values": {"valence_offset_eV": 0.84, "conduction_offset_eV": -0.18, "work_of_separation_J_per_m2": 1.53, "shortest_distance_across_A": 2.13, "interface_dipole_eV": -1.58, "alignment": "straddling (type I), with the lower conduction edge in Si and the higher valence edge in Si"}, "standard_errors": {}, "definitions": {"valence_offset_eV": "The film's valence edge less the substrate's.", "conduction_offset_eV": "The film's conduction edge less the substrate's.", "work_of_separation_J_per_m2": "The energy to part the interface into two relaxed slabs, with the film still strained.", "shortest_distance_across_A": "The shortest distance between an atom of the substrate and one of the film.", "interface_dipole_eV": "How far joining raises the film's levels against the substrate's, from where a common vacuum level puts them."}, "search": ["the learned potential PET-MAD, with D3's dispersion, relaxed 32 placings, and has a work of separation of 1.64 J/m² for this one", "K₂PdCl₆ ends, before relaxing and in one cell of its face, in KCl₃, Pd at 1.4 Å, KCl₃ at 2.7 Å", "Si ends, before relaxing and in one cell of its face, in Si, Si at 0.8 Å", "the far face of Si, away from the interface, is capped with hydrogen, which the count of atoms includes"], "other_endings": [], "bonding": "shortest distance across 2.13 Å (Si–Cl, the film's atom first); contacts within 1.17 times their covalent radii and 0.7 Å of both atoms' shortest: Si–Cl 7.5 per nm² at 2.13–2.14 Å", "structure": {"cell_A": [[6.802, 0.0, 0.0], [-3.401, 5.891, 0.0], [0.0, 0.0, 60.48]], "symbols": "K Cl Cl Cl Pd Cl Cl Cl K K Cl Cl Cl Pd Cl Cl Cl K K Cl Cl Cl Pd Cl Cl Cl K K Cl Cl Cl Pd Cl Cl Cl K Si Si Si Si Si Si Si Si Si Si Si Si Si Si Si Si H Si Si Si Si Si Si Si Si Si Si Si Si Si Si Si Si H Si Si Si Si Si Si Si Si Si Si Si Si Si Si Si Si H", "substrate_atoms": 36, "positions_from_the_learned_potential_A": [[0.01, 3.92, 7.3], [5.16, 0.95, 7.1], [3.4, 3.99, 7.1], [1.65, 0.95, 7.1], [-3.39, 5.89, 8.42], [-1.77, 4.95, 9.79], [0.0, 1.88, 9.79], [1.78, 4.95, 9.79], [3.41, 1.96, 9.88], [-3.4, 5.89, 12.66], [1.76, 2.91, 12.71], [3.4, 0.07, 12.71], [5.04, 2.91, 12.71], [3.4, 1.96, 14.05], [5.04, 1.02, 15.39], [3.4, 3.86, 15.39], [1.76, 1.02, 15.39], [-0.0, 3.93, 15.43], [3.4, 1.96, 18.21], [-1.64, 4.88, 18.26], [-0.0, 2.03, 18.26], [1.64, 4.88, 18.26], [-0.0, 3.93, 19.6], [1.64, 2.98, 20.94], [-0.0, 5.82, 20.94], [-1.64, 2.98, 20.94], [-3.4, 5.89, 20.99], [0.0, 3.93, 23.41], [5.39, 1.3, 24.1], [2.99, 4.02, 24.09], [1.84, 0.58, 24.1], [0.01, 0.0, 25.52], [-2.07, 4.35, 27.38], [0.68, 1.93, 27.38], [1.4, 5.52, 27.38], [3.41, 1.97, 26.05], [2.29, 0.01, 51.89], [0.02, 0.01, 51.17], [0.02, 0.01, 48.81], [-2.25, 3.93, 48.07], [-2.25, 3.93, 45.72], [2.28, 0.0, 44.96], [2.28, 0.0, 42.61], [0.01, 0.0, 41.86], [0.01, 0.0, 39.5], [-2.25, 3.93, 38.75], [-2.25, 3.93, 36.4], [2.28, 0.0, 35.65], [2.28, 0.02, 33.3], [0.01, 0.0, 32.6], [0.01, 0.0, 30.28], [-2.23, 3.98, 29.48], [2.29, 0.01, 53.38], [-1.11, 1.98, 51.89], [3.42, 1.98, 51.17], [3.42, 1.97, 48.81], [4.55, 0.01, 48.07], [4.55, 0.0, 45.72], [-1.12, 1.97, 44.96], [-1.12, 1.97, 42.61], [3.42, 1.97, 41.86], [3.42, 1.97, 39.5], [4.55, 0.0, 38.75], [4.55, 0.0, 36.4], [-1.12, 1.97, 35.65], [5.66, 1.97, 33.29], [3.41, 1.97, 32.48], [3.41, 1.97, 30.07], [1.18, 5.85, 29.48], [-1.11, 1.98, 53.38], [2.29, 3.94, 51.89], [0.02, 3.94, 51.17], [0.02, 3.93, 48.81], [1.15, 1.97, 48.07], [1.15, 1.97, 45.72], [2.28, 3.93, 44.96], [2.28, 3.93, 42.61], [0.01, 3.93, 41.86], [0.01, 3.93, 39.5], [1.15, 1.97, 38.75], [1.15, 1.97, 36.4], [2.28, 3.93, 35.65], [2.28, 3.92, 33.3], [0.01, 3.93, 32.59], [0.01, 3.93, 30.26], [1.08, 1.96, 29.48], [2.29, 3.94, 53.38]], "relaxed_positions_A": [[0.01, 3.92, 7.3], [5.16, 0.95, 7.1], [3.4, 3.99, 7.1], [1.65, 0.95, 7.1], [-3.39, 5.89, 8.42], [-1.77, 4.95, 9.79], [0.0, 1.88, 9.79], [1.78, 4.95, 9.79], [3.41, 1.96, 9.88], [-3.4, 5.89, 12.66], [1.76, 2.91, 12.71], [3.4, 0.07, 12.71], [5.04, 2.91, 12.71], [3.4, 1.96, 14.05], [5.04, 1.02, 15.39], [3.4, 3.86, 15.39], [1.76, 1.02, 15.39], [0.0, 3.93, 15.43], [3.4, 1.96, 18.21], [-1.64, 4.88, 18.26], [0.0, 2.03, 18.26], [1.64, 4.88, 18.26], [0.0, 3.93, 19.6], [1.64, 2.98, 20.94], [0.0, 5.82, 20.94], [-1.64, 2.98, 20.94], [-3.4, 5.89, 20.99], [0.0, 3.93, 23.43], [5.32, 1.27, 24.02], [3.05, 3.97, 24.01], [1.85, 0.66, 24.02], [0.01, 0.0, 25.4], [-2.06, 4.33, 27.41], [0.7, 1.95, 27.41], [1.38, 5.53, 27.41], [3.41, 1.97, 26.05], [2.28, 0.01, 51.92], [0.01, 0.01, 51.2], [0.01, 0.0, 48.84], [-2.26, 3.93, 48.1], [-2.26, 3.93, 45.74], [2.27, -0.0, 44.99], [2.27, -0.0, 42.64], [0.0, -0.0, 41.89], [0.0, -0.0, 39.53], [-2.26, 3.93, 38.78], [-2.26, 3.93, 36.43], [2.27, -0.0, 35.67], [2.28, 0.02, 33.32], [0.01, 0.0, 32.63], [0.01, 0.01, 30.29], [-2.23, 3.98, 29.51], [2.28, 0.01, 53.41], [-1.12, 1.97, 51.92], [3.41, 1.97, 51.2], [3.41, 1.97, 48.84], [4.54, 0.0, 48.1], [4.54, -0.0, 45.74], [-1.13, 1.96, 44.99], [-1.13, 1.96, 42.64], [3.4, 1.96, 41.89], [3.4, 1.96, 39.53], [4.54, -0.0, 38.78], [4.54, -0.0, 36.43], [-1.13, 1.96, 35.67], [5.66, 1.97, 33.32], [3.41, 1.97, 32.51], [3.41, 1.97, 30.1], [1.17, 5.85, 29.51], [-1.12, 1.97, 53.41], [2.28, 3.94, 51.92], [0.01, 3.94, 51.2], [0.01, 3.93, 48.84], [1.14, 1.97, 48.1], [1.14, 1.96, 45.74], [2.27, 3.93, 44.99], [2.27, 3.93, 42.64], [0.0, 3.93, 41.89], [0.0, 3.93, 39.53], [1.14, 1.96, 38.78], [1.14, 1.96, 36.43], [2.27, 3.93, 35.67], [2.28, 3.92, 33.32], [0.0, 3.93, 32.62], [0.01, 3.93, 30.29], [1.08, 1.97, 29.51], [2.28, 3.94, 53.41]], "largest_force_eV_per_A": 0.125}, "spins_of_the_dangling_bonds": ["from a start with opposed spins, and in our DFT code's spheres, the 3 atoms with dangling bonds on Si's joining face keep 0.23 to 0.25 µB, of both signs, when it's bare, and next to none in the joined cell", "spin on the dangling bonds of its joining face lowers Si's bare slab by 0.19 J/m², once it's relaxed again", "starting the dangling bonds with spin lowers the joined cell by 0.13 J/m²"], "notes_on_the_results": {"warnings": ["Alone, the slab of Si isn't fully reconstructed, and only its spins keep states out of the depths of its gap. Its bare levels, the dipole and the work may therefore be far from a real surface's, and so may the line-up where the crystals hardly bond.", "The joined cell has next to no gap in r²SCAN, so the offsets depend on how the states there are filled.", "The dangling bonds' spins were started only in the collinear ways that the method names, on structures that were found without them. r²SCAN often favours magnetism too much, and the real face may have none."]}, "run_times": ["structure search with the learned potential PET-MAD and D3 (87 atoms): 210 s on 16 vCPUs (AMD EPYC).", "r²SCAN+rVV10 potentials and edges of a bulk crystal in our DFT code, 2 runs (2 to 9 atoms): 5 to 6 s each on 16 vCPUs (AMD EPYC, Intel Xeon).", "HSE06 band edges of a bulk crystal in our DFT code, 2 runs (2 to 9 atoms): 6 to 10 s each on 16 vCPUs (AMD EPYC, Intel Xeon).", "r²SCAN+rVV10 relaxation of a slab in our DFT code, 3 runs (36 to 87 atoms): 41 to 179 s each on 16 vCPUs (AMD EPYC, Intel Xeon).", "r²SCAN+rVV10 single point of a slab in our DFT code, 3 runs (36 to 87 atoms): 16 to 83 s each on 16 vCPUs (AMD EPYC, Intel Xeon).", "r²SCAN+rVV10 single point of a slab, from further starts of its spins, in our DFT code, 4 runs (51 to 87 atoms): 55 to 178 s each on 16 vCPUs (Intel Xeon).", "r²SCAN+rVV10 relaxation of a slab, from further starts of its spins, in our DFT code (51 atoms): 230 s on 16 vCPUs (Intel Xeon).", "HSE06 band edges of K₂PdCl₆, at listed points and over the zone, in our DFT code (9 atoms): 15 s on 16 vCPUs (Intel Xeon).", "HSE06 band edges of Si, at listed points and over the zone, in our DFT code (2 atoms): 7 s on 16 vCPUs (AMD EPYC)."]}